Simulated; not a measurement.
{"formula": "Ti3NbB4", "space_group": "Pm", "property": "Bader charges", "method": {"name": "r²SCAN, with Bader's analysis of the density", "program": "our DFT code", "known_error": "In our tests on over 100 crystals, our DFT code's and VASP's mean charges of an element differed by 0.01 e in the median, and by about 0.3 e at most, in perchlorates, where our DFT code's match a calculation with all the electrons."}, "notes": ["Sites are numbered by element in the order of the structure's list, and are given only where an element's atoms differ by 0.05 e or more.", "A Bader charge is not an oxidation state: in a salt it's usually smaller, and in an alloy it also counts how the atoms share the space.", "Our own script averages the atoms' charges, and gives any maximum of the density on a bond between two like atoms of a non-metal or metalloid to those atoms.", "Electrons between the atoms, as in an electride, count as an atom's unless the density has a maximum there."], "values": {"mean_charges_e": {"Ti": 1.37, "Nb": 0.96, "B": -1.27}, "charges_of_unlike_sites_e": {"B1": -1.26, "B2": -1.27, "B3": -1.22, "B4": -1.31}, "mean_basin_volumes_Å3": {"Ti": 9.6, "Nb": 13.9, "B": 11.0}}, "structure": {"cell": {"a": 4.606, "b": 3.066, "c": 6.127, "beta": 90.08}, "sites": [["Ti", "1a", 0, 0, 0], ["Ti", "1a", 0.2553, 0, 0.4985], ["Ti", "1b", 0.502, 0.5, 0.1455], ["Nb", "1b", 0.7549, 0.5, 0.6454], ["B", "1a", 0.4716, 0, 0.8552], ["B", "1a", 0.7792, 0, 0.3483], ["B", "1b", 0.2751, 0.5, 0.7946], ["B", "1b", 0.9784, 0.5, 0.2904]], "relaxed_in": "r²SCAN", "starting_structure": "a guess, made by putting other elements into another crystal's structure, and relaxing or resizing it with learned potentials"}, "ground_state": {"method": "r²SCAN", "program": "our DFT code", "energy_above_hull_meV_per_atom": 1, "magnetic_order": "none"}, "run_times": {"this_property": ["Our DFT code, r²SCAN single point with Bader charges (8 atoms, 1,008 k-points): 14 s on 16 vCPUs (AMD EPYC)."]}}